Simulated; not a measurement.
{"title": "Diffusion of Br through NiSi₂, as an interstitial", "series": ["Br in silicides, between the sites", "Light impurities in NiSi₂, between the sites"], "method": "Plane-wave PAW DFT in VASP 6.6.1, in a neutral periodic cell of the ideal crystal, of fixed size, with no spin–orbit coupling. The supercells have no spin, though PBEsol tested the guest's main structures for a moment. The learned potentials PET-MAD-S 1.6 and PET-OMat-S 1.0 proposed structures and shaped the optimiser's steps, and give none of the values. r²SCAN relaxed them with quicker settings: a coarse 2×2×2 k-mesh, a smearing of 0.2 eV, a cutoff of 400 eV, and softer PAW datasets, some with fewer semicore shells. Those also gave the guest's force constants, by central differences with the host held still. Its final energies are single points at 500 eV, with the recommended or harder datasets, on a 4×4×4 mesh in the coarse mesh's density (Harris's energy), extrapolated from a smearing of 0.1 eV to none. For those each structure was given any symmetry that it had within 0.1 Å, and stretched to those datasets' lattice, which was relaxed at 800 eV. r²SCAN+rVV10, PBEsol and RPBE gave single points at those structures on the coarse mesh, stretched to each one's own lattice (for r²SCAN+rVV10 only to first order, by the pressure), and take r²SCAN's correction for the mesh and its force constants. Each relaxed its own gases and elements.", "search": "Between them the potentials found 29 forms and tried 149 paths. r²SCAN's runs on those that could matter numbered 65 for single points, 6 for relaxations and 7 for searches for saddles. Each new saddle that converged was followed down to its ends. Twenty random cases were searched again, harder and from another seed but with the same potentials. They gave no path that was over 0.02 eV (1%) lower. The guest may push out a host atom that stays near, but the crystal has no other defect. In a real film, grain boundaries are often much faster than the lattice.", "definitions": "A migration barrier is the highest saddle of the lowest path found on which the guest can travel without end in those directions, over its lowest form. Directions are on the conventional cell's three axes. The diffusivity is a lone interstitial's, from harmonic transition-state theory for each hop found, summed over the crystal's network of them. It counts only the guest's own vibrations, and leaves out the host's, tunnelling, recrossing, expansion, melting and changes of phase. The theory fails where a barrier is under a few kT, and an error of 0.1 eV is 0.75 decades at 400 °C. The activation energy and D₀ are those of the tangent to ln D against 1/kT. The permeability is the interstitials' steady flux times a film's thickness, with 1 bar of each named gas on one side and no guest on the other. It assumes a dilute solution, surfaces in equilibrium with the gases, and that no compound of the guest forms, so under a reactive gas it's only a coefficient, to be scaled down to the guest's real activity. A relaxation volume is the defect's swelling of the crystal at a fixed shape: the rise in the cell's pressure times its volume, over the bulk modulus for an even scaling of the perfect crystal. A free crystal's can differ much where the crystal is anisotropic or its atoms shift under pressure, and a small one even in sign. The strain energy is roughly what the even swelling would release, and hasn't been taken off.", "known_errors": "We found no sound measurement for this sort of guest and host, so these values are unchecked. In tests, a still finer mesh moved barriers by up to 0.04 eV (3%) in eight cases, harder datasets at 600 eV by up to 0.01 eV (1%) in six, and a self-consistent density by as much in five. The fine mesh's own correction can be 0.2 eV (about 10%), so the path that the coarse one chose may not be quite the lowest. The cell's size wasn't tested. Relaxation volumes come from the coarse mesh, and were up to 12% off for five interstitials, and probably about 20% for copper's vacancy, though one doubtful test gave 50%. A hop that seemed to lie well under the highest had only one single point, which can miss its top.", "host": {"name": "NiSi₂", "structure": "fluorite", "space_group": "Fm-3m (225)", "r²SCAN lattice constants, Å": [5.385, 5.385, 5.385], "r²SCAN bulk modulus, under a uniform stretch with no relaxation, GPa": 159, "supercell": "192 sites, about 15 Å or more from their images", "formation energy, eV per atom": {"r²SCAN": -0.35, "r²SCAN+rVV10": -0.36, "PBEsol": -0.45, "RPBE": -0.31}, "r²SCAN mean Bader charges, e": {"Ni": -1.01, "Si": 0.51}}, "traps": "In r²SCAN, the Ni vacancy binds this guest by 3.38 eV. That vacancy isn't a plain one: with the guest a host atom takes another element's site. In r²SCAN, the Si vacancy binds this guest by 3.75 eV. With vacancies in equilibrium, r²SCAN has at most about 10^-26 of the guests as interstitials at 400 °C. So a measured diffusivity would be that much lower, unless the guest moves faster with vacancies, which wasn't calculated. Such traps lower the effective diffusivity, but not the steady permeation by interstitials.", "values": {"migration barrier in all three dimensions, eV": {"static": {"r²SCAN": 0.58, "r²SCAN+rVV10": 0.59, "PBEsol": 0.49, "RPBE": 0.56}, "with zero-point energies": {"r²SCAN": 0.58, "r²SCAN+rVV10": 0.58, "PBEsol": 0.48, "RPBE": 0.55}}, "agreement": "r²SCAN, r²SCAN+rVV10, PBEsol and RPBE put the lowest static barrier from 0.49 to 0.59 eV, a spread of 17% of r²SCAN's value.", "diffusivity": {"log₁₀ D, with D in m²/s": {"100 °C": {"r²SCAN": -14.8, "r²SCAN+rVV10": -14.8, "PBEsol": -13.5, "RPBE": -14.4}, "400 °C": {"r²SCAN": -11.4, "r²SCAN+rVV10": -11.4, "PBEsol": -10.6, "RPBE": -11.1}, "800 °C": {"r²SCAN": -9.8, "r²SCAN+rVV10": -9.8, "PBEsol": -9.4, "RPBE": -9.6}}, "activation energy at 400 °C, eV": {"r²SCAN": 0.56, "r²SCAN+rVV10": 0.57, "PBEsol": 0.47, "RPBE": 0.54}, "log₁₀ D₀ at 400 °C, with D₀ in m²/s": {"r²SCAN": -7.1, "r²SCAN+rVV10": -7.1, "PBEsol": -7.1, "RPBE": -7.0}}, "log₁₀ of the permeability, in atoms m⁻¹ s⁻¹": {"under Br₂": {"100 °C": {"r²SCAN": -84.8, "r²SCAN+rVV10": -82.7, "PBEsol": -68.5, "RPBE": -72.3}, "400 °C": {"r²SCAN": -38.8, "r²SCAN+rVV10": -37.6, "PBEsol": -29.8, "RPBE": -31.8}, "800 °C": {"r²SCAN": -17.4, "r²SCAN+rVV10": -16.7, "PBEsol": -11.8, "RPBE": -13.1}}, "under HBr and H₂": {"100 °C": {"r²SCAN": -92.5, "r²SCAN+rVV10": -90.3, "PBEsol": -76.0, "RPBE": -79.1}, "400 °C": {"r²SCAN": -43.3, "r²SCAN+rVV10": -42.0, "PBEsol": -34.1, "RPBE": -35.8}, "800 °C": {"r²SCAN": -20.4, "r²SCAN+rVV10": -19.6, "PBEsol": -14.7, "RPBE": -15.7}}}}, "the lowest form, in r²SCAN": {"form": "The guest is on a site of Si, 0.68 Å from its centre. An atom of Si (3.0 Å from the guest) stands on a site of Ni. An atom of Ni (3.0 Å from the guest) lies off the sites, or shares one.", "guest's nearest atoms' distances, Å": {"Ni": [2.34, 2.45, 2.45, 3.03], "Si": [2.53, 2.53, 2.68, 3.01]}, "guest's Bader charge, e": -0.49, "guest's Bader volume, Å³": 18.2, "quanta of the guest's vibrations, meV": [16, 19, 24], "relaxation volume, Å³": 31.2, "strain energy of the fixed cell, eV": 0.19, "atoms around the guest (x y z from it, Å)": "Ni -1.07 -1.79 1.07; Ni -1.03 1.16 -1.89; Ni 1.89 1.16 1.03; Si -2.47 -0.34 -0.46; Si 0.46 -0.34 2.47; Si 0.45 2.60 -0.45; Si 1.73 -1.75 -1.73; Ni 1.90 1.40 -1.90; Si 0.32 -3.11 -0.32; Si 0.38 -0.28 -3.15; Si 3.15 -0.28 -0.38; Si -2.33 -0.33 2.33; Si 0.43 2.41 2.30; Si -2.30 2.41 -0.43"}, "the highest saddle for travel in all three dimensions, in r²SCAN": {"on a hop in which": "an atom of Si moves 1.39 Å, an atom of Si moves 1.39 Å and the guest moves 1.03 Å", "form": "The guest lies 1.42 Å from the nearest site, which is one of Si. Sites with no atom of their own within 0.7 Å: Si (1.4 Å from the guest), Si (1.4 Å from the guest). An atom of Si (2.3 Å from the guest) lies off the sites, or shares one. An atom of Si (2.3 Å from the guest) lies off the sites, or shares one.", "guest's nearest atoms' distances, Å": {"Ni": [2.33, 2.33], "Si": [2.35, 2.35, 2.87, 2.87, 2.93, 2.93]}, "guest's Bader charge, e": -0.67, "guest's Bader volume, Å³": 18.5, "quanta of the guest's vibrations, meV": [17, 22, 32], "relaxation volume, Å³": 31.6, "strain energy of the fixed cell, eV": 0.2, "atoms around the guest (x y z from it, Å)": "Ni 0.01 -1.29 1.94; Ni -0.01 1.94 -1.29; Si -2.10 -0.33 1.00; Si 2.09 1.00 -0.33; Si 1.43 -2.46 0.40; Si -1.43 0.40 -2.46; Si 1.41 0.40 -2.54; Si -1.41 -2.54 0.40; Ni -2.80 -1.04 -1.07; Ni 2.80 -1.07 -1.04; Si 1.36 0.28 3.03; Si -1.36 3.03 0.28; Si 1.32 3.15 0.30; Si -1.32 0.30 3.15"}, "path": {"about": "These hops can be repeated without end, with any steps between forms that differ by under 0.35 Å, which are taken to have no barrier and aren't listed. Energies here are r²SCAN's with the quicker settings, which can be 0.1 eV or more off, over form A, which is the lowest. A form with no energy wasn't fully relaxed in DFT, and its shape may be a learned potential's.", "forms": {"A": {"energy, eV": 0.0, "form": "The guest is on a site of Si, 0.68 Å from its centre. An atom of Si (3.0 Å from the guest) stands on a site of Ni. An atom of Ni (3.0 Å from the guest) lies off the sites, or shares one.", "guest's nearest atoms' distances, Å": {"Ni": [2.34, 2.45, 2.45, 3.03], "Si": [2.53, 2.53, 2.68, 3.01]}}, "B": {"energy, eV": 0.02, "form": "The guest lies 1.5 Å from the nearest site, which is one of Si. Sites with no atom of their own within 0.7 Å: Si (1.5 Å from the guest), Si (1.5 Å from the guest). An atom of Si (2.3 Å from the guest) lies off the sites, or shares one. An atom of Si (2.3 Å from the guest) lies off the sites, or shares one.", "guest's nearest atoms' distances, Å": {"Ni": [2.18, 2.67], "Si": [2.25, 2.25, 2.69, 2.69]}}, "C": {"energy, eV": 0.02, "form": "The guest lies 1.17 Å from the nearest site, which is one of Si. Sites with no atom of their own within 0.7 Å: Si (1.2 Å from the guest), Si (1.7 Å from the guest). An atom of Si (2.3 Å from the guest) lies off the sites, or shares one. An atom of Si (2.4 Å from the guest) lies off the sites, or shares one.", "guest's nearest atoms' distances, Å": {"Ni": [2.2, 2.6], "Si": [2.25, 2.42, 2.66]}}, "D": {"energy, eV": 0.28, "form": "The guest lies 1.0 Å from the nearest site, which is one of Si. Site with no atom of its own within 0.7 Å: Si (1.0 Å from the guest). An atom of Si (2.5 Å from the guest) lies off the sites, or shares one.", "guest's nearest atoms' distances, Å": {"Si": [2.29, 2.51, 2.63, 2.76], "Ni": [2.31, 2.41, 2.74]}}}, "hops": [{"from": "B", "to": "C", "top, eV": null, "note": "No saddle was shown to join these forms. The path is a learned potential's or a straight one, which DFT checked only by single points."}, {"from": "C", "to": "D", "in which": "an atom of Si moves 0.86 Å", "top, eV": 0.28}, {"from": "D", "to": "D", "in which": "an atom of Si moves 1.39 Å, an atom of Si moves 1.39 Å and the guest moves 1.03 Å", "top, eV": 0.51}, {"from": "D", "to": "C", "in which": "an atom of Si moves 0.86 Å", "top, eV": 0.28}, {"from": "C", "to": "C", "in which": "the guest moves 1.0 Å", "top, eV": 0.12}, {"from": "C", "to": "B", "top, eV": null, "note": "No saddle was shown to join these forms. The path is a learned potential's or a straight one, which DFT checked only by single points."}]}, "notes_on_the_results": {"doubts": ["At a limiting saddle it's mostly the host's atoms that move, so its prefactor assumes a quantum of 20 meV for them."]}, "run_times": ["a perfect crystal, relaxed in r²SCAN in VASP, 4 runs (1 to 3 atoms): 63 to 167 s each on 32 vCPUs (AMD EPYC, Intel Xeon).", "a perfect crystal, relaxed in PBEsol in VASP, 3 runs (1 to 3 atoms): 35 to 43 s each on 32 vCPUs (AMD EPYC, Intel Xeon).", "a perfect crystal, relaxed in RPBE in VASP, 3 runs (1 to 3 atoms): 33 to 74 s each on 32 vCPUs (AMD EPYC, Intel Xeon).", "a perfect crystal, relaxed in r²SCAN+rVV10 in VASP, 3 runs (1 to 3 atoms): 77 to 194 s each on 32 vCPUs (AMD EPYC, Intel Xeon).", "a reference gas, relaxed in r²SCAN in VASP, with its vibrations, 3 runs (2 atoms): 171 to 225 s each on 16 vCPUs (AMD EPYC).", "a reference gas, relaxed in PBEsol in VASP, with its vibrations, 3 runs (2 atoms): 78 to 195 s each on 16 vCPUs (AMD EPYC).", "a reference gas, relaxed in RPBE in VASP, with its vibrations, 3 runs (2 atoms): 80 to 177 s each on 16 vCPUs (AMD EPYC).", "a reference gas, relaxed in r²SCAN+rVV10 in VASP, with its vibrations, 3 runs (2 atoms): 389 to 766 s each on 16 vCPUs (AMD EPYC).", "single points in r²SCAN and r²SCAN+rVV10 in VASP, with Bader charges by critic2, and r²SCAN's levels on the fine mesh, 8 runs (192 to 193 atoms): 6,162 to 19,001 s each on 32 vCPUs (AMD EPYC, Intel Xeon).", "a PBEsol single point in VASP, on the coarse mesh, 8 runs (192 to 193 atoms): 1,494 to 6,131 s each on 16 vCPUs (AMD EPYC, Intel Xeon).", "a RPBE single point in VASP, on the coarse mesh, 8 runs (192 to 193 atoms): 3,302 to 7,636 s each on 16 vCPUs (AMD EPYC).", "a search with a learned potential, with no result as it ran out of memory: 86 s on 8 vCPUs (AMD EPYC).", "a search for forms and paths with the learned potential PET-MAD-S 1.6, which only proposes structures (193 atoms): 2,017 s on 32 vCPUs (AMD EPYC).", "a search for forms and paths with the learned potential PET-OMat-S 1.0, which only proposes structures (193 atoms): 1,544 s on 8 vCPUs (AMD EPYC).", "the choice of the next runs, with any further paths from the learned potential PET-MAD-S 1.6, 11 runs: 3 to 1,036 s each on 4 vCPUs (AMD EPYC, Intel Xeon).", "a r²SCAN single point in VASP, to screen a proposed structure, 65 runs (193 atoms): 1,693 to 4,918 s each on 16 vCPUs (AMD EPYC, Intel Xeon).", "a r²SCAN relaxation in VASP, with the guest's force constants, 6 runs (193 atoms): 5,217 to 16,199 s each on 32 vCPUs (AMD EPYC).", "a r²SCAN search for a saddle in VASP, with the guest's force constants and a descent to its ends, 7 runs (193 atoms): 3,343 to 24,789 s each on 32 vCPUs (AMD EPYC, Intel Xeon).", "the choice of the next runs, with any further paths from the learned potential PET-MAD-S 1.6, 2 runs: 6 to 8 s each on 16 vCPUs (Intel Xeon 6975P-C).", "PBEsol single points in VASP, with and without spin, 2 runs (193 atoms): 3,580 to 6,371 s each on 16 vCPUs (AMD EPYC, Intel Xeon)."]}